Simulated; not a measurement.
{"material": "Fm-3m YP(100) on P4₂/ncm AuI(001)", "family": "metals on semiconductors and insulators", "design": {"substrate": "AuI", "film": "YP", "fit": 1}, "method": "One abrupt interface between two stoichiometric slabs in vacuum, at 0 K, with the film strained to the substrate. Indices are on the axes of each space group's standard setting. Each crystal was relaxed beforehand in r²SCAN+rVV10 in VASP. The learned potential PET-MAD ranked its faces and endings, and with D3 chose the arrangement, and but for magnetic metals and some other magnets set the film's thinning and inner displacements and each slab's far face, which DFT holds as they are. r²SCAN+rVV10 in our DFT code (PAW, 480 eV, dipole correction) relaxed up to 6 Å on each side of the interface, and the same atoms of each slab alone, for up to three pairs of endings. The values are those of the pair with the highest work of separation less the cost of its two cuts, which is the potential's less what the bare slabs gain in DFT. Band edges are those of the unstrained bulk crystals in HSE06, plus any spin–orbit shift from r²SCAN in VASP, lined up by the atoms' potentials in each slab's middle, and followed to the interface along any field there.", "check_against_measurements": {"summary": "The barriers were compared with published measurements on 249 pairs, whatever face was measured and with a pair's two barriers related by its measured gap, and were 0.45 eV off for electrons and 0.53 for holes (root mean square), with the largest misses on wide gaps. Their differences between two substrates under one metal beat predicting none, though for electrons only narrowly without the gaps of over 5 eV, but those between two metals on one substrate didn't: they were 0.44 eV off against 0.38, though 70% of those measured at 0.2 eV or more had the right sign. The works were compared with those of 62 pairs, mostly from liquid drops on ceramics or glass and then raised by 28% (the median by which the solid metals' calculated surface energies exceed their liquids' measured surface tensions), and were 0.76 J/m² too high on average, most of all on nitrides, SiC and diamond, and their differences were worse than predicting none (1.04 against 0.54 J/m²). The dipole is unchecked. Where two metals' barriers were calculated to differ by 0.65 eV or more, the measured difference was typically a third of that, so a ranking of metals is the calculation's, and may not hold in real contacts. The 25 electron barriers that were calculated at 0.6 eV or less, with 1.5 eV or more for holes, were 0.5 eV too low on average. About a fifth of the library was added after this comparison: most of its magnets, ordered alloys and semimetals, every crystal of over 24 atoms, and those with Pr, Nd or a noble gas. Eleven electron barriers with those metals, seven of them Cr's, were then 0.77 eV off, or 0.43 without Cr on BN, which was 2.2 eV too low. Three more were stopped unfinished.", "properties": {"electron barrier": {"bar": "missed, with an error in a change of substrate of 0.63 eV, against a bar of 0.40 and 1.31 for predicting no change", "least_change_taken_as_resolved": "0.65 eV"}, "hole barrier": {"bar": "missed, with an error in a change of substrate of 0.80 eV, against a bar of 0.40 and 1.71 for predicting no change", "least_change_taken_as_resolved": "0.8 eV"}}, "failed": {"a barrier's change between two metals on one substrate": "an error of 0.44 eV, against a bar of 0.40 and 0.38 for predicting no change", "work of separation": "an error in a change of 1.04 J/m², against a bar of 0.45 and 0.54 for predicting no change"}}, "known_limit": "Against measurements of liquid metals on crystals with a gap, this method's works of separation did worse than predicting no change. They are those of ideal, clean faces, and can be many times the measured ones, above all on diamond, SiC and nitrides.", "warnings": ["Nothing tests how far the two crystals would react in time, or whether this interface could be grown. Other faces, endings or oxygen contents can give very different values."], "caution": "Some of these results are doubtful; see the notes after them.", "substrate": {"formula": "AuI", "space_group": "P4_2/ncm", "lattice_lengths_A": [4.278, 4.278, 13.999], "face": "(001)", "cells_in_the_ending": 1, "outer_planes_before_relaxing": "I, Au₂ at 2.1 Å", "on_the_relaxed_bare_face": "each element's outermost atom lies at a depth of 0.0 Å for I and 2.2 Å for Au", "hse06_gap_eV": 2.1, "r2scan_rvv10_gap_without_spin_orbit_coupling_eV": 1.67, "spin_orbit_coupling_included": true, "bare_ionisation_energy_eV": 5.13, "bare_electron_affinity_eV": 3.03}, "film": {"formula": "YP", "space_group": "Fm-3m", "lattice_lengths_A": [5.67, 5.67, 5.67], "face": "(100)", "cells_in_the_ending": 1, "outer_planes_before_relaxing": "YP, YP at 2.8 Å", "on_the_relaxed_bare_face": "each element's outermost atom lies at a depth of 0.0 Å for P and 0.1 Å for Y", "note": "The lattice lengths are the unstrained crystal's, and the bare levels the strained film's.", "bare_work_function_eV": 4.05}, "fit": "9 cells of YP(100) on 8 of AuI(001), with [01-1] along [110], in 146.4 Å² and 186 atoms; the film is strained by +0.6% and +0.6% in the plane and +0.1% along its normal", "values": {"electron_barrier_eV": 1.07, "hole_barrier_eV": 1.03, "work_of_separation_J_per_m2": 0.32, "shortest_distance_across_A": 3.35, "interface_dipole_eV": -0.05}, "standard_errors": {"electron_barrier_eV": 0.07, "hole_barrier_eV": 0.07, "interface_dipole_eV": 0.07}, "definitions": {"electron_barrier_eV": "The substrate's conduction edge less the Fermi level.", "hole_barrier_eV": "The Fermi level less the substrate's valence edge.", "work_of_separation_J_per_m2": "The energy to part the interface into two relaxed slabs, with the film still strained.", "shortest_distance_across_A": "The shortest distance between an atom of the substrate and one of the film.", "interface_dipole_eV": "How far joining raises the film's levels against the substrate's, from where a common vacuum level puts them.", "standard_errors": "Rough allowances for tied endings, a field in a slab, charge in r²SCAN's bands or a semimetal's gap on the k-mesh. They aren't statistical, and leave out the method's own error."}, "search": ["the learned potential PET-MAD, with D3's dispersion, relaxed 32 placings, and has a work of separation of 0.38 J/m² for this one", "AuI ends, before relaxing and in one cell of its face, in I, Au₂ at 2.1 Å", "YP ends, before relaxing and in one cell of its face, in YP, YP at 2.8 Å"], "other_endings": [], "bonding": "shortest distance across 3.35 Å (P–I, the film's atom first); contacts within 1.17 times their covalent radii and 0.7 Å of both atoms' shortest: Y–I 4.1 per nm² at 3.46–3.81 Å", "structure": {"cell_A": [[8.555, 8.555, 0.0], [-8.555, 8.555, 0.0], [0.0, 0.0, 46.08]], "symbols": "I Au Au I I Au Au I I Au Au I I Au Au I I Au Au I I Au Au I I Au Au I I Au Au I I Au Au I I Au Au I I Au Au I I Au Au I I Au Au I I Au Au I I Au Au I I Au Au I I Au Au I I Au Au I I Au Au I I Au Au I I Au Au I I Au Au I I Au Au I I Au Au I Y P Y P Y P Y P Y P Y P Y P Y P Y P Y P Y P Y P Y P Y P Y P Y P Y P Y P Y P Y P Y P Y P Y P Y P Y P Y P Y P Y P Y P Y P Y P Y P Y P Y P Y P Y P Y P Y P Y P Y P Y P Y P Y P Y P Y P", "substrate_atoms": 96, "positions_from_the_learned_potential_A": [[-4.28, 6.42, 6.55], [-3.21, 5.35, 8.71], [-1.07, 7.49, 8.71], [-2.14, 4.28, 10.87], [-4.28, 6.42, 13.58], [-1.07, 5.35, 15.73], [-3.21, 7.49, 15.73], [-2.14, 4.28, 17.87], [-4.21, 6.35, 20.55], [-3.21, 5.35, 22.79], [-1.14, 7.51, 22.78], [-2.16, 4.27, 25.0], [-4.28, 10.7, 6.55], [-3.21, 9.63, 8.71], [-1.07, 11.77, 8.71], [-2.14, 8.56, 10.87], [-4.28, 10.69, 13.58], [-1.07, 9.62, 15.73], [-3.21, 11.76, 15.73], [-2.14, 8.56, 17.87], [-4.3, 10.68, 20.51], [-3.24, 9.61, 22.69], [-1.1, 11.79, 22.67], [-2.18, 8.69, 24.95], [0.0, 2.14, 6.55], [1.07, 1.07, 8.71], [-5.34, 11.77, 8.71], [-6.42, 8.56, 10.87], [0.0, 2.14, 13.58], [-5.35, 9.62, 15.73], [1.07, 3.21, 15.73], [-6.42, 8.56, 17.87], [-0.07, 2.21, 20.56], [-7.48, 9.62, 22.64], [-5.35, 11.73, 22.69], [-6.43, 8.53, 24.82], [0.0, 6.42, 6.55], [1.07, 5.35, 8.71], [3.21, 7.49, 8.71], [2.14, 4.28, 10.87], [0.0, 6.42, 13.58], [3.21, 5.35, 15.73], [1.07, 7.49, 15.73], [2.14, 4.28, 17.87], [0.02, 6.43, 20.68], [1.09, 5.29, 22.8], [3.23, 7.45, 22.76], [2.28, 4.24, 24.95], [0.0, 10.7, 6.55], [1.07, 9.63, 8.71], [3.21, 11.77, 8.71], [2.14, 8.56, 10.87], [-0.0, 10.69, 13.58], [3.21, 9.62, 15.73], [1.07, 11.76, 15.73], [2.14, 8.56, 17.87], [0.01, 10.68, 20.56], [1.03, 9.65, 22.76], [3.19, 11.83, 22.78], [2.16, 8.58, 24.92], [0.0, 14.98, 6.55], [1.07, 13.9, 8.71], [-5.34, 7.49, 8.71], [2.14, 12.83, 10.87], [0.0, 14.97, 13.58], [3.21, 13.9, 15.73], [1.07, 16.04, 15.73], [2.14, 12.83, 17.87], [0.01, 14.99, 20.53], [1.08, 13.93, 22.7], [-5.36, 7.49, 22.63], [2.0, 12.85, 24.95], [4.28, 6.42, 6.55], [5.34, 5.35, 8.71], [-1.07, 16.04, 8.71], [-2.14, 12.83, 10.87], [4.28, 6.42, 13.58], [-1.07, 13.9, 15.73], [5.35, 7.49, 15.73], [-2.14, 12.83, 17.87], [4.26, 6.43, 20.56], [-3.18, 13.86, 22.67], [-1.05, 16.05, 22.7], [-2.13, 12.83, 24.9], [4.28, 10.7, 6.55], [5.34, 9.63, 8.71], [-1.07, 3.21, 8.71], [6.42, 8.56, 10.87], [4.28, 10.69, 13.58], [7.49, 9.62, 15.73], [-3.21, 3.21, 15.73], [6.42, 8.56, 17.87], [4.26, 10.66, 20.68], [5.41, 9.61, 22.79], [-1.08, 3.22, 22.8], [6.42, 8.4, 24.96], [4.86, 5.68, 39.41], [-0.84, 14.24, 39.53], [-0.84, 14.24, 36.69], [4.86, 5.69, 36.66], [4.86, 5.68, 33.85], [-0.84, 14.24, 33.85], [-0.84, 14.24, 31.0], [4.86, 5.68, 31.02], [4.86, 5.68, 28.25], [-0.83, 14.25, 28.2], [7.71, 8.54, 39.41], [-6.54, 8.54, 39.53], [-6.55, 8.54, 36.69], [7.71, 8.54, 36.66], [7.71, 8.53, 33.85], [-6.55, 8.53, 33.85], [-6.55, 8.53, 31.02], [7.71, 8.54, 31.02], [7.71, 8.54, 28.22], [-6.55, 8.54, 28.26], [2.01, 2.83, 39.41], [-3.69, 11.39, 39.53], [-3.69, 11.39, 36.69], [2.01, 2.83, 36.66], [2.01, 2.83, 33.85], [-3.7, 11.39, 33.85], [-3.7, 11.38, 31.0], [2.01, 2.84, 31.02], [2.01, 2.83, 28.22], [-3.7, 11.38, 28.19], [-0.84, 11.39, 39.41], [2.01, 11.39, 39.53], [2.01, 11.39, 36.69], [-0.85, 11.39, 36.66], [-0.84, 11.39, 33.85], [2.01, 11.39, 33.85], [2.01, 11.38, 31.01], [-0.85, 11.39, 31.02], [-0.84, 11.39, 28.25], [2.01, 11.37, 28.24], [2.01, 14.24, 39.41], [-3.69, 5.69, 39.53], [-3.69, 5.68, 36.69], [2.01, 14.24, 36.66], [2.01, 14.24, 33.85], [-3.7, 5.68, 33.85], [-3.7, 5.69, 31.0], [2.01, 14.24, 31.02], [2.01, 14.24, 28.22], [-3.7, 5.69, 28.2], [-3.69, 8.54, 39.41], [-0.84, 8.54, 39.53], [-0.84, 8.54, 36.69], [-3.7, 8.54, 36.66], [-3.7, 8.53, 33.85], [-0.84, 8.53, 33.85], [-0.84, 8.53, 31.01], [-3.69, 8.54, 31.02], [-3.69, 8.53, 28.22], [-0.83, 8.53, 28.24], [2.01, 8.54, 39.41], [4.86, 8.54, 39.53], [4.86, 8.54, 36.69], [2.01, 8.54, 36.66], [2.01, 8.53, 33.85], [4.86, 8.53, 33.85], [4.86, 8.54, 31.01], [2.01, 8.54, 31.04], [2.01, 8.53, 28.25], [4.85, 8.54, 28.23], [4.86, 11.39, 39.41], [-0.84, 2.83, 39.53], [-0.84, 2.83, 36.69], [4.86, 11.39, 36.66], [4.86, 11.39, 33.85], [-0.84, 2.83, 33.85], [-0.84, 2.83, 31.0], [4.86, 11.39, 31.02], [4.86, 11.39, 28.24], [-0.83, 2.83, 28.21], [-0.84, 5.68, 39.41], [2.01, 5.69, 39.53], [2.01, 5.68, 36.69], [-0.85, 5.69, 36.66], [-0.84, 5.68, 33.85], [2.01, 5.68, 33.85], [2.01, 5.68, 31.01], [-0.85, 5.68, 31.02], [-0.85, 5.68, 28.24], [2.0, 5.7, 28.24]], "relaxed_positions_A": [[-4.28, 6.42, 6.55], [-3.21, 5.35, 8.71], [-1.07, 7.49, 8.71], [-2.14, 4.28, 10.87], [-4.28, 6.42, 13.58], [-1.07, 5.35, 15.73], [-3.21, 7.49, 15.73], [-2.14, 4.28, 17.87], [-4.23, 6.37, 20.59], [-3.23, 5.37, 22.82], [-1.19, 7.55, 22.76], [-2.17, 4.27, 24.98], [-4.28, 10.7, 6.55], [-3.21, 9.63, 8.71], [-1.07, 11.77, 8.71], [-2.14, 8.56, 10.87], [-4.28, 10.69, 13.58], [-1.07, 9.62, 15.73], [-3.21, 11.76, 15.73], [-2.14, 8.56, 17.87], [-4.31, 10.67, 20.53], [-3.24, 9.62, 22.71], [-1.13, 11.8, 22.64], [-2.12, 8.73, 24.94], [0.0, 2.14, 6.55], [1.07, 1.07, 8.71], [-5.34, 11.77, 8.71], [-6.42, 8.56, 10.87], [0.0, 2.14, 13.58], [-5.35, 9.62, 15.73], [1.07, 3.21, 15.73], [-6.42, 8.56, 17.87], [-0.05, 2.19, 20.61], [-7.44, 9.58, 22.67], [-5.34, 11.72, 22.73], [-6.42, 8.53, 24.88], [0.0, 6.42, 6.55], [1.07, 5.35, 8.71], [3.21, 7.49, 8.71], [2.14, 4.28, 10.87], [0.0, 6.42, 13.58], [3.21, 5.35, 15.73], [1.07, 7.49, 15.73], [2.14, 4.28, 17.87], [0.01, 6.42, 20.72], [1.12, 5.24, 22.78], [3.26, 7.42, 22.74], [2.32, 4.3, 24.95], [0.0, 10.7, 6.55], [1.07, 9.63, 8.71], [3.21, 11.77, 8.71], [2.14, 8.56, 10.87], [0.0, 10.69, 13.58], [3.21, 9.62, 15.73], [1.07, 11.76, 15.73], [2.14, 8.56, 17.87], [-0.01, 10.69, 20.54], [1.0, 9.68, 22.74], [3.15, 11.88, 22.74], [2.16, 8.59, 24.82], [0.0, 14.98, 6.55], [1.07, 13.9, 8.71], [-5.34, 7.49, 8.71], [2.14, 12.83, 10.87], [0.0, 14.97, 13.58], [3.21, 13.9, 15.73], [1.07, 16.04, 15.73], [2.14, 12.83, 17.87], [0.02, 14.99, 20.54], [1.07, 13.93, 22.71], [-5.38, 7.52, 22.67], [1.96, 12.79, 24.94], [4.28, 6.42, 6.55], [5.34, 5.35, 8.71], [-1.07, 16.04, 8.71], [-2.14, 12.83, 10.87], [4.28, 6.42, 13.58], [-1.07, 13.9, 15.73], [5.35, 7.49, 15.73], [-2.14, 12.83, 17.87], [4.27, 6.41, 20.55], [-3.16, 13.83, 22.64], [-1.03, 16.04, 22.72], [-2.11, 12.85, 24.87], [4.28, 10.7, 6.55], [5.34, 9.63, 8.71], [-1.07, 3.21, 8.71], [6.42, 8.56, 10.87], [4.28, 10.69, 13.58], [7.49, 9.62, 15.73], [-3.21, 3.21, 15.73], [6.42, 8.56, 17.87], [4.28, 10.68, 20.71], [5.46, 9.57, 22.76], [-1.05, 3.2, 22.84], [6.38, 8.37, 24.94], [4.86, 5.68, 39.42], [-0.84, 14.24, 39.54], [-0.84, 14.24, 36.7], [4.86, 5.68, 36.67], [4.86, 5.68, 33.86], [-0.84, 14.24, 33.86], [-0.84, 14.24, 31.02], [4.86, 5.68, 31.03], [4.86, 5.68, 28.27], [-0.84, 14.24, 28.17], [7.71, 8.54, 39.42], [-6.54, 8.54, 39.54], [-6.55, 8.53, 36.7], [7.71, 8.54, 36.67], [7.71, 8.53, 33.86], [-6.55, 8.53, 33.86], [-6.55, 8.53, 31.03], [7.71, 8.53, 31.03], [7.71, 8.54, 28.26], [-6.55, 8.53, 28.23], [2.01, 2.83, 39.42], [-3.69, 11.39, 39.54], [-3.69, 11.39, 36.7], [2.01, 2.83, 36.67], [2.01, 2.83, 33.86], [-3.7, 11.39, 33.86], [-3.7, 11.38, 31.02], [2.01, 2.83, 31.03], [2.01, 2.83, 28.26], [-3.7, 11.38, 28.16], [-0.84, 11.39, 39.42], [2.01, 11.39, 39.54], [2.01, 11.39, 36.7], [-0.84, 11.39, 36.67], [-0.84, 11.39, 33.86], [2.01, 11.39, 33.86], [2.01, 11.39, 31.03], [-0.85, 11.39, 31.03], [-0.84, 11.38, 28.27], [2.01, 11.38, 28.19], [2.01, 14.24, 39.42], [-3.69, 5.68, 39.54], [-3.69, 5.68, 36.7], [2.01, 14.24, 36.67], [2.01, 14.24, 33.86], [-3.7, 5.68, 33.86], [-3.7, 5.68, 31.02], [2.01, 14.24, 31.03], [2.01, 14.24, 28.26], [-3.7, 5.69, 28.17], [-3.69, 8.54, 39.42], [-0.84, 8.54, 39.54], [-0.84, 8.53, 36.7], [-3.7, 8.54, 36.67], [-3.7, 8.53, 33.86], [-0.84, 8.53, 33.86], [-0.85, 8.53, 31.03], [-3.69, 8.53, 31.03], [-3.69, 8.53, 28.26], [-0.83, 8.53, 28.2], [2.01, 8.54, 39.42], [4.86, 8.54, 39.54], [4.86, 8.53, 36.7], [2.01, 8.54, 36.67], [2.01, 8.53, 33.86], [4.86, 8.53, 33.86], [4.86, 8.53, 31.02], [2.01, 8.53, 31.04], [2.01, 8.53, 28.28], [4.85, 8.54, 28.19], [4.86, 11.39, 39.42], [-0.84, 2.83, 39.54], [-0.84, 2.83, 36.7], [4.86, 11.39, 36.67], [4.86, 11.39, 33.86], [-0.84, 2.83, 33.86], [-0.84, 2.83, 31.02], [4.86, 11.39, 31.03], [4.86, 11.39, 28.27], [-0.84, 2.83, 28.17], [-0.84, 5.68, 39.42], [2.01, 5.68, 39.54], [2.01, 5.68, 36.7], [-0.84, 5.68, 36.67], [-0.84, 5.68, 33.86], [2.01, 5.68, 33.86], [2.01, 5.68, 31.03], [-0.85, 5.68, 31.03], [-0.85, 5.68, 28.26], [2.0, 5.69, 28.2]], "largest_force_eV_per_A": 0.037}, "notes_on_the_results": {"warnings": ["YP has few states at its Fermi level, which its faces, strain or doping can therefore move, and it's calculated without spin–orbit coupling. On this k-mesh its slab shows a gap of 0.15 eV, within which that level is unsure, and the standard errors allow half of it."]}, "run_times": ["structure search with the learned potential PET-MAD and D3 (186 atoms): 262 s on 16 vCPUs (AMD EPYC).", "r²SCAN+rVV10 potentials and edges of a bulk crystal in our DFT code (8 atoms): 5 s on 16 vCPUs (AMD EPYC).", "HSE06 band edges of a bulk crystal in our DFT code (8 atoms): 18 s on 16 vCPUs (AMD EPYC).", "r²SCAN+rVV10 relaxation of a slab in our DFT code, 3 runs (90 to 186 atoms): 44 to 2,029 s each on 16 vCPUs (Intel Xeon).", "r²SCAN+rVV10 single point of a slab in our DFT code (186 atoms): 458 s on 60 vCPUs (AMD EPYC).", "r²SCAN+rVV10 single point of a slab in our DFT code, 2 runs (90 to 96 atoms): 50 to 401 s each on 16 vCPUs (Intel Xeon)."]}